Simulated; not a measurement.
{"formula": "TiGeSe6", "space_group": "C2/m", "property": "effective masses", "method": {"name": "r²SCAN+rVV10 without spin–orbit coupling or phonons, as the bare bands' conductivity masses, averaged over each edge's carriers at 300 K", "program": "The DFT code and BoltzTraP2 26.3.1", "known_error": "In our tests against HSE06 with spin–orbit coupling, r²SCAN's mean masses were 8% off for the electrons of 12 semiconductors and 13% off for the holes of nine, which were mostly too light."}, "notes": ["A carrier's mass is the harmonic mean over directions.", "The distance to the next band is the least at one k-point, among the states within 0.1 eV of the edge.", "Coordinates of k are in the reciprocal axes of the conventional cell."], "caution": "The crystal's structure or ground state is in some doubt; see the notes after the results.", "structure": {"cell": {"a": 13.291, "b": 3.571, "c": 16.373, "beta": 104.65}, "sites": [["Ti", "4i", 0.2408, 0, 0.2523], ["Ge", "4i", 0.2143, 0, 0.4056], ["Se", "4i", 0.1031, 0, 0.1057], ["Se", "4i", 0.1214, 0, 0.6683], ["Se", "4i", 0.1681, 0, 0.8185], ["Se", "4i", 0.3431, 0, 0.9814], ["Se", "4i", 0.374, 0, 0.5334], ["Se", "4i", 0.4056, 0, 0.7574]], "relaxed_in": "r²SCAN+rVV10", "starting_structure": "a guess, made by putting other elements into another crystal's structure, and relaxing or resizing it with learned potentials"}, "values": {"electron_mass_mₑ": 0.23, "electron_masses_by_direction_mₑ": {"along b": 0.16, "at 5° from c": 0.17, "at 5° from the normal to the bc plane": 1.7}, "electron_density_of_states_mass_mₑ": 0.32, "effective_density_of_conduction_states_at_300_K_per_cm3": 4.5e+18, "conduction_bottom_at": "zone-boundary point k = (1, 0, −0.5)", "distance_to_the_next_conduction_band_eV": 0.28, "hole_mass_mₑ": 0.78, "hole_masses_by_direction_mₑ": {"along b": 0.54, "along c": 0.63, "normal to the bc plane": 2.5}, "hole_density_of_states_mass_mₑ": 1.7, "effective_density_of_valence_states_at_300_K_per_cm3": 5.6e+19, "valence_top_at": "near k = (0, 0.11, 0)", "distance_to_the_next_valence_band_eV": 0.04}, "ground_state": {"method": "r²SCAN+rVV10", "program": "dft", "energy_above_hull_meV_per_atom": 73, "magnetic_order": "none"}, "notes_on_the_results": {"notes": ["The remaining notes are on the crystal's structure and ground state.", "At its size, the gap in r²SCAN+rVV10 is typically 20 to 40% too narrow, by our tests, and can be under half the real one."]}, "run_times": {"this_property": ["r²SCAN+rVV10 single point with band energies, 7 runs (16 atoms, 80 k-points): from 10 s (bands at 1 k-point) to 36 s (bands at 320 k-points) on 16 vCPUs (AMD EPYC), summing to 2.8 min.", "BoltzTraP2, band interpolation and Boltzmann transport (16 atoms, 6 bands, 696 irreducible k-points): 22 s on 4 vCPUs (AMD EPYC).", "Together these used 46 vCPU-minutes."]}}